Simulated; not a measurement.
{"formula": "Mn3P4", "space_group": "C2/m", "property": "magnetic ground state among collinear orders", "method": {"name": "r²SCAN", "program": "dft", "known_error": "On metals of V to Ni other than oxides and halides in our tests, it told rightly whether a magnet has a net moment or is an antiferromagnet in 82 of 96, made strong magnets' net moments 14% too large on average, and gave moments to 13 of 22 that have no magnetic order. Its competing phases and elements may have used any of our builds. Put on one zero, their energies agreed within 0.13 meV per atom in nine of ten, but about one magnetic run in fifty ended in another state."}, "notes": ["The moments are spins alone, and a site's is that within a sphere whose radius is about 0.4 of its atom's shortest bond.", "A label such as Mn1 counts that element's sites, in the structure's order.", "Plain r²SCAN's moments in the antiferromagnetic metals that we tested were about right where the measured ones are large, but 1 to 2 μB too high where those are about 2 μB or less. Plain r²SCAN also gives moments, small or large, to many metals that have no magnetic order."], "caution": "Some of these results are doubtful; see the notes after them.", "structure": {"cell": {"a": 11.209, "b": 3.265, "c": 5.852, "beta": 117.17}, "sites": [["Mn", "2a", 0, 0, 0], ["Mn", "4i", 0.2603, 0, 0.3063], ["P", "4i", 0.0895, 0, 0.4485], ["P", "4i", 0.3558, 0, 0.0202]], "relaxed_in": "r²SCAN", "starting_structure": "a guess, made by putting other elements into another crystal's structure, and relaxing or resizing it with learned potentials"}, "values": {"magnetic_order": "antiferromagnetic", "kind_of_order_is_decided_in_this_method": true, "net_moment_μB_per_formula_unit": 0.0, "site_moments_μB": {"Mn1": [2.14, -2.14], "Mn2": [2.43, -2.43], "P1": [0.06, -0.06], "P2": [0.05, -0.05]}, "list_of_orders": [{"order": "the ground state's order (spins opposed in none of the Mn1–Mn2 pairs at 2.64 Å, all of the Mn2–Mn2 pairs at 2.84 Å and all at 3.87 Å)", "energy_meV_per_magnetic_atom": -68}, {"order": "spins opposed in none of the Mn1–Mn2 pairs at 2.64 Å, all of the Mn2–Mn2 pairs at 2.84 Å and none at 3.87 Å", "energy_meV_per_magnetic_atom": -54}, {"order": "spins opposed in half of the Mn1–Mn2 pairs at 2.64 Å, all of the Mn2–Mn2 pairs at 2.84 Å and all at 3.87 Å", "energy_meV_per_magnetic_atom": -36}, {"order": "parallel spins", "energy_meV_per_magnetic_atom": 0}, {"order": "spins opposed in all of the Mn1–Mn2 pairs at 2.64 Å, all of the Mn2–Mn2 pairs at 2.84 Å and all at 3.87 Å", "energy_meV_per_magnetic_atom": 8.7}]}, "ground_state": {"method": "r²SCAN", "program": "dft", "energy_above_hull_meV_per_atom": 68}, "notes_on_the_results": {"notes": ["By their coarse meshes of k-points, the list's energies can be several meV off.", "Spins are parallel out to 2.64 Å, and opposed in all of the Mn2–Mn2 pairs at 2.89 Å and in none of the Mn1–Mn1 pairs at 3.27 Å. The spins form alternating (1 0 −1) layers, 2.9 Å apart.", "This is the lowest state found from 31 collinear starts. The list's distances and energies, per Mn, are from rougher runs with fewer k-points, on one structure close to the final one. With the two compared states relaxed and with the full k-points, this state lies 45 meV per Mn below parallel spins. The list leaves out further states, from +66 up."]}}